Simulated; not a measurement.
{"formula": "Ni3Ag5", "space_group": "Cmmm", "property": "magnetic ground state among collinear orders", "method": {"name": "r²SCAN", "program": "dft", "known_error": "On metals of V to Ni other than oxides and halides in our tests, it told rightly whether a magnet has a net moment or is an antiferromagnet in 82 of 96, made strong magnets' net moments 14% too large on average, and gave moments to 13 of 22 that have no magnetic order. Its competing phases and elements may have used any of our builds. Put on one zero, their energies agreed within 0.13 meV per atom in nine of ten, but about one magnetic run in fifty ended in another state."}, "notes": ["The moments are spins alone, and a site's is that within a sphere whose radius is about 0.4 of its atom's shortest bond.", "A label such as Ni1 counts that element's sites, in the structure's order.", "Plain r²SCAN's moments in the antiferromagnetic metals that we tested were about right where the measured ones are large, but 1 to 2 μB too high where those are about 2 μB or less. Plain r²SCAN also gives moments, small or large, to many metals that have no magnetic order."], "caution": "Some of these results are doubtful; see the notes after them.", "values": {"magnetic_order": "antiferromagnetic", "kind_of_order_is_decided_in_this_method": true, "net_moment_μB_per_formula_unit": 0.0, "site_moments_μB": {"Ni1": [0.6, -0.6], "Ni2": [0.37, -0.37]}, "list_of_orders": [{"order": "the ground state's order (spins opposed in none of the Ni1–Ni2 pairs at 2.64 Å, none of the Ni1–Ni1 pairs at 3.81 Å and half of the Ni2–Ni2 pairs at 3.94 Å)", "energy_meV_per_magnetic_atom": -2.8}, {"order": "spins opposed in none of the Ni1–Ni2 pairs at 2.64 Å, none of the Ni1–Ni1 pairs at 3.81 Å and all of the Ni2–Ni2 pairs at 3.94 Å", "energy_meV_per_magnetic_atom": -1.4}, {"order": "parallel spins", "energy_meV_per_magnetic_atom": 0}]}, "structure": {"cell": {"a": 7.856, "b": 7.853, "c": 3.81}, "sites": [["Ni", "2a", 0, 0, 0], ["Ni", "4j", 0, 0.2327, 0.5], ["Ag", "2b", 0.5, 0, 0], ["Ag", "4e", 0.25, 0.25, 0], ["Ag", "4h", 0.2425, 0, 0.5]], "relaxed_in": "r²SCAN", "starting_structure": "a guess, made by putting other elements into a known structure and scaling its cell"}, "ground_state": {"method": "r²SCAN", "program": "dft", "energy_above_hull_meV_per_atom": 286}, "notes_on_the_results": {"notes": ["By their coarse meshes of k-points, the list's energies can be several meV off.", "Spins are parallel out to 3.81 Å, and opposed in half of the Ni2–Ni2 pairs at 3.94 Å and in all at 4.20 Å. The spins form (110) layers 1.3 to 3.0 Å apart, three up and three down.", "This is the lowest state found from 15 collinear starts. The list's distances and energies, per Ni, are from rougher runs with fewer k-points, on the structure relaxed from parallel spins. With the full k-points, and relaxed only where that promised a gain, this state lies 5.1 meV per Ni below parallel spins. Relaxing this order promised next to no gain, so its structure is the one to which the parallel start relaxed. The list leaves out further states, from +7.5 up."]}}